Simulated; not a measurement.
{"material": "Fm-3m CaO(100) on F-43m YPtSb(100)", "family": "junctions of semiconductors and insulators", "design": {"substrate": "YPtSb", "film": "CaO", "fit": 1}, "method": "One abrupt interface between two stoichiometric slabs in vacuum, at 0 K, with the film strained to the substrate. Indices are on the axes of each space group's standard setting. Each crystal was relaxed beforehand in r²SCAN+rVV10 in VASP. The learned potential PET-MAD ranked its faces and endings, and with D3 chose the arrangement, and but for magnetic metals and some other magnets set the film's thinning and inner displacements and each slab's far face, which DFT holds as they are. r²SCAN+rVV10 in our DFT code (PAW, 480 eV, dipole correction) relaxed up to 6 Å on each side of the interface, and the same atoms of each slab alone, for up to three pairs of endings. The values are those of the pair with the highest work of separation less the cost of its two cuts, which is the potential's less what the bare slabs gain in DFT. Band edges are those of the unstrained bulk crystals in HSE06, plus any spin–orbit shift from r²SCAN in VASP, lined up by the atoms' potentials in each slab's middle, and followed to the interface along any field there.", "check_against_measurements": {"summary": "The valence offsets were compared with published measurements on 103 pairs, whatever face was measured, and the conduction offsets on 40, many of them derived from measured gaps. They were 0.91 and 0.93 eV off (root mean square). Half of the valence offsets were within 0.38 eV, but 19 missed by over 1 eV, and the worst by 3.9 eV. Sorted afterwards, those with a face that is said to be made neutral by a partly filled plane, or with a warning of a field, did no better than predicting no change, and those with a gap of over 6 eV were about 1.2 eV off. The work and the dipole are unchecked. About a fifth of the library was added after this comparison: most of its magnets, ordered alloys and semimetals, every crystal of over 24 atoms, and those with Pr, Nd or a noble gas.", "properties": {"valence offset": {"bar": "missed, with a mean error in a change of 0.92 eV, against a bar of 0.35 and 1.76 for predicting no change", "least_change_taken_as_resolved": "0.95 eV"}, "conduction offset": {"bar": "missed, with a mean error in a change of 0.70 eV, against a bar of 0.35 and 1.42 for predicting no change", "least_change_taken_as_resolved": "0.95 eV"}}}, "known_limit": "Our DFT code often warns that a k-mesh, which is shifted off Γ, lacks the crystal's symmetry. For 107 bulk crystals with that warning, the HSE06 gaps were within 0.1 eV of VASP's. Its effect on the slabs is untested.", "warnings": ["Nothing tests how far the two crystals would react in time, or whether this interface could be grown. Other faces, endings or oxygen contents can give very different values."], "caution": "Some of these results are doubtful; see the notes after them.", "substrate": {"formula": "YPtSb", "space_group": "F-43m", "lattice_lengths_A": [6.566, 6.566, 6.566], "face": "(100)", "cells_in_the_ending": 2, "outer_planes_before_relaxing": "Pt, Y₂Sb₂ at 1.6 Å", "on_the_relaxed_bare_face": "each element's outermost atom lies at a depth of 0.0 Å for Pt, 1.0 Å for Sb and 1.1 Å for Y", "hse06_gap_eV": 0.64, "r2scan_rvv10_gap_without_spin_orbit_coupling_eV": 0.53, "spin_orbit_coupling_included": true, "bare_ionisation_energy_eV": 3.82, "bare_electron_affinity_eV": 3.18}, "film": {"formula": "CaO", "space_group": "Fm-3m", "lattice_lengths_A": [4.793, 4.793, 4.793], "face": "(100)", "cells_in_the_ending": 1, "outer_planes_before_relaxing": "CaO, CaO at 2.4 Å", "on_the_relaxed_bare_face": "each element's outermost atom lies at a depth of 0.0 Å for Ca and 0.0 Å for O", "note": "The lattice lengths are the unstrained crystal's, and the bare levels the strained film's.", "hse06_gap_eV": 5.31, "r2scan_rvv10_gap_without_spin_orbit_coupling_eV": 4.16, "spin_orbit_coupling_included": false, "bare_ionisation_energy_eV": 4.92, "bare_electron_affinity_eV": -0.39}, "fit": "4 cells of CaO(100) on 2 of YPtSb(100), with [01-1] along [001], in 43.1 Å² and 106 atoms; the film is strained by −3.1% and −3.1% in the plane and +1.8% along its normal", "values": {"valence_offset_eV": -2.49, "conduction_offset_eV": 2.18, "work_of_separation_J_per_m2": 0.69, "shortest_distance_across_A": 2.21, "interface_dipole_eV": -1.39, "alignment": "straddling (type I), with the lower conduction edge in YPtSb and the higher valence edge in YPtSb"}, "standard_errors": {}, "definitions": {"valence_offset_eV": "The film's valence edge less the substrate's.", "conduction_offset_eV": "The film's conduction edge less the substrate's.", "work_of_separation_J_per_m2": "The energy to part the interface into two relaxed slabs, with the film still strained.", "shortest_distance_across_A": "The shortest distance between an atom of the substrate and one of the film.", "interface_dipole_eV": "How far joining raises the film's levels against the substrate's, from where a common vacuum level puts them."}, "search": ["the learned potential PET-MAD, with D3's dispersion, relaxed 32 placings, and has a work of separation of 0.78 J/m² for this one", "YPtSb(100) is made neutral by a partly filled outer plane, and ends, before relaxing and in 2 cells of its face, in Pt, Y₂Sb₂ at 1.6 Å", "CaO ends, before relaxing and in one cell of its face, in CaO, CaO at 2.4 Å"], "other_endings": [], "bonding": "shortest distance across 2.21 Å (O–Pt, the film's atom first); contacts within 1.17 times their covalent radii and 0.7 Å of both atoms' shortest: O–Pt 2.3 per nm² at 2.21 Å, Ca–Sb 4.6 per nm² at 3.53 Å, Ca–Y 4.6 per nm² at 3.80 Å", "structure": {"cell_A": [[4.643, 4.643, 0.0], [-4.643, 4.643, 0.0], [0.0, 0.0, 56.0]], "symbols": "Pt Y Sb Y Sb Pt Pt Y Sb Y Sb Pt Pt Y Sb Y Sb Pt Pt Y Sb Y Sb Pt Pt Y Sb Y Sb Pt Pt Y Sb Y Sb Pt Pt Y Sb Y Sb Pt Ca O Ca O Ca O Ca O Ca O Ca O Ca O Ca O Ca O Ca O Ca O Ca O Ca O Ca O Ca O Ca O Ca O Ca O Ca O Ca O Ca O Ca O Ca O Ca O Ca O Ca O Ca O Ca O Ca O Ca O Ca O Ca O", "substrate_atoms": 42, "positions_from_the_learned_potential_A": [[0.0, 2.33, 7.27], [0.0, 9.17, 8.41], [2.26, 6.97, 8.35], [0.0, 4.76, 8.41], [-2.25, 6.97, 8.35], [2.32, 4.65, 10.03], [-2.32, 4.65, 10.03], [2.32, 2.32, 11.67], [0.0, 4.65, 11.67], [-2.32, 2.32, 11.67], [-4.64, 4.64, 11.67], [0.0, 2.32, 13.3], [0.0, 6.96, 13.3], [4.64, 4.64, 14.94], [-2.32, 2.32, 14.94], [0.0, 4.64, 14.94], [2.32, 2.32, 14.94], [2.32, 4.64, 16.58], [-2.32, 4.64, 16.58], [2.32, 2.32, 18.22], [0.0, 4.64, 18.22], [-2.32, 2.32, 18.22], [0.0, 0.0, 18.22], [-0.0, 2.32, 19.86], [0.0, 6.96, 19.86], [4.64, 4.64, 21.5], [-2.32, 2.32, 21.5], [0.0, 4.64, 21.5], [-2.32, 6.96, 21.5], [2.32, 4.64, 23.14], [-2.32, 4.64, 23.14], [-2.32, 6.96, 24.78], [0.01, 4.64, 24.76], [-2.32, 2.32, 24.78], [-0.0, 9.28, 24.77], [0.0, 2.32, 26.41], [0.0, 6.96, 26.41], [4.56, 4.64, 28.02], [-2.32, 2.34, 28.06], [0.09, 4.64, 28.02], [-2.32, 6.94, 28.06], [-2.32, 4.63, 29.49], [0.0, 6.94, 48.73], [-2.32, 6.94, 48.69], [-2.32, 6.95, 46.32], [0.0, 6.95, 46.3], [0.0, 6.95, 43.89], [-2.32, 6.95, 43.89], [-2.32, 6.95, 41.45], [0.0, 6.95, 41.45], [0.0, 6.95, 39.01], [-2.32, 6.95, 39.01], [-2.32, 6.95, 36.57], [0.0, 6.95, 36.57], [-0.0, 6.94, 34.14], [-2.32, 6.94, 34.16], [2.32, 2.35, 31.55], [-0.0, 6.94, 31.81], [-2.32, 4.62, 48.73], [0.0, 9.26, 48.69], [0.0, 9.27, 46.32], [-2.32, 4.62, 46.3], [-2.32, 4.62, 43.89], [0.0, 9.27, 43.89], [0.0, 9.27, 41.45], [-2.32, 4.62, 41.45], [-2.32, 4.62, 39.01], [0.0, 9.27, 39.01], [0.0, 9.27, 36.57], [-2.32, 4.62, 36.57], [-2.32, 4.62, 34.15], [0.01, 9.27, 34.15], [4.62, 4.62, 31.8], [-2.32, 4.63, 31.68], [2.32, 4.62, 48.73], [0.0, 4.62, 48.69], [0.0, 4.63, 46.32], [2.32, 4.62, 46.3], [2.32, 4.62, 43.89], [0.0, 4.62, 43.89], [0.0, 4.62, 41.45], [2.32, 4.62, 41.45], [2.32, 4.62, 39.01], [0.0, 4.62, 39.01], [0.0, 4.62, 36.57], [2.32, 4.62, 36.57], [2.32, 4.62, 34.15], [-0.01, 4.62, 34.15], [0.02, 4.62, 31.8], [2.32, 4.62, 31.79], [0.0, 2.3, 48.73], [2.32, 6.94, 48.69], [2.33, 6.95, 46.32], [0.0, 2.3, 46.3], [0.0, 2.3, 43.89], [2.32, 6.95, 43.89], [2.32, 6.95, 41.45], [0.0, 2.3, 41.45], [0.0, 2.3, 39.01], [2.32, 6.95, 39.01], [2.32, 6.95, 36.57], [0.0, 2.3, 36.57], [-0.0, 2.3, 34.14], [2.32, 6.95, 34.16], [2.32, 6.9, 31.56], [-0.0, 2.3, 31.81]], "relaxed_positions_A": [[0.0, 2.33, 7.27], [0.0, 9.17, 8.41], [2.26, 6.97, 8.35], [0.0, 4.76, 8.41], [-2.25, 6.97, 8.35], [2.32, 4.65, 10.03], [-2.32, 4.65, 10.03], [2.32, 2.32, 11.67], [0.0, 4.65, 11.67], [-2.32, 2.32, 11.67], [-4.64, 4.64, 11.67], [0.0, 2.32, 13.3], [0.0, 6.96, 13.3], [4.64, 4.64, 14.94], [-2.32, 2.32, 14.94], [0.0, 4.64, 14.94], [2.32, 2.32, 14.94], [2.32, 4.64, 16.58], [-2.32, 4.64, 16.58], [2.32, 2.32, 18.22], [0.0, 4.64, 18.22], [-2.32, 2.32, 18.22], [0.0, 0.0, 18.22], [0.0, 2.32, 19.86], [0.0, 6.96, 19.86], [4.64, 4.64, 21.5], [-2.32, 2.32, 21.5], [0.0, 4.64, 21.5], [-2.32, 6.96, 21.5], [2.32, 4.64, 23.14], [-2.32, 4.64, 23.14], [-2.32, 6.96, 24.78], [0.01, 4.64, 24.78], [-2.32, 2.33, 24.78], [-0.01, 9.28, 24.78], [0.0, 2.32, 26.39], [-0.0, 6.96, 26.39], [4.6, 4.64, 28.03], [-2.32, 2.29, 28.1], [0.05, 4.64, 28.03], [-2.32, 6.99, 28.1], [-2.32, 4.64, 29.5], [0.0, 6.95, 48.76], [-2.32, 6.95, 48.72], [-2.32, 6.95, 46.34], [-0.0, 6.95, 46.33], [-0.0, 6.95, 43.91], [-2.32, 6.95, 43.91], [-2.32, 6.95, 41.47], [-0.0, 6.95, 41.47], [-0.0, 6.95, 39.03], [-2.32, 6.95, 39.03], [-2.32, 6.95, 36.59], [-0.0, 6.95, 36.59], [-0.0, 6.95, 34.17], [-2.32, 6.94, 34.16], [2.32, 2.34, 31.63], [-0.0, 6.95, 31.82], [-2.32, 4.63, 48.76], [-0.0, 9.27, 48.72], [0.0, 9.27, 46.34], [-2.32, 4.63, 46.33], [-2.32, 4.63, 43.91], [-0.0, 9.27, 43.91], [-0.0, 9.27, 41.47], [-2.32, 4.63, 41.47], [-2.32, 4.63, 39.03], [-0.0, 9.27, 39.03], [-0.0, 9.27, 36.59], [-2.32, 4.63, 36.59], [-2.32, 4.63, 34.18], [0.01, 9.27, 34.16], [4.61, 4.63, 31.83], [-2.32, 4.63, 31.72], [2.32, 4.63, 48.76], [-0.0, 4.63, 48.72], [0.0, 4.63, 46.34], [2.32, 4.63, 46.33], [2.32, 4.63, 43.91], [-0.0, 4.63, 43.91], [-0.0, 4.63, 41.47], [2.32, 4.63, 41.47], [2.32, 4.63, 39.03], [-0.0, 4.63, 39.03], [-0.0, 4.63, 36.59], [2.32, 4.63, 36.59], [2.32, 4.63, 34.18], [-0.01, 4.63, 34.16], [0.03, 4.63, 31.83], [2.32, 4.63, 31.82], [0.0, 2.3, 48.76], [2.32, 6.95, 48.72], [2.32, 6.95, 46.34], [-0.0, 2.31, 46.33], [-0.0, 2.31, 43.91], [2.32, 6.95, 43.91], [2.32, 6.95, 41.47], [-0.0, 2.31, 41.47], [-0.0, 2.31, 39.03], [2.32, 6.95, 39.03], [2.32, 6.95, 36.59], [-0.0, 2.31, 36.59], [-0.0, 2.31, 34.17], [2.32, 6.96, 34.16], [2.32, 6.92, 31.63], [-0.0, 2.31, 31.82]], "largest_force_eV_per_A": 0.054}, "notes_on_the_results": {"warnings": ["YPtSb's bare levels, and so the dipole, are those of its partly filled plane, and may be far from a real surface's. So may the line-up, where the crystals hardly bond.", "In the slab of CaO, the elements' potentials have shifted from the bulk's by amounts that differ by 0.31 eV, and their mean places its edges."]}, "run_times": ["structure search with the learned potential PET-MAD and D3 (106 atoms): 151 s on 16 vCPUs (AMD EPYC).", "r²SCAN+rVV10 potentials and edges of a bulk crystal in our DFT code, 2 runs (2 to 3 atoms): 4 to 6 s each on 16 vCPUs (AMD EPYC).", "HSE06 band edges of a bulk crystal in our DFT code, 2 runs (2 to 3 atoms): 9 s each on 16 vCPUs (AMD EPYC).", "r²SCAN+rVV10 relaxation of a slab in our DFT code, 3 runs (42 to 106 atoms): 72 to 1,038 s each on 16 vCPUs (AMD EPYC, Intel Xeon).", "r²SCAN+rVV10 single point of a slab in our DFT code, 3 runs (42 to 106 atoms): 30 to 254 s each on 16 vCPUs (AMD EPYC)."]}